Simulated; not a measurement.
{"material": "Fm-3m LiF(100) on F-43m GaP(100)", "family": "junctions of semiconductors and insulators", "design": {"substrate": "GaP", "film": "LiF", "fit": 1}, "method": "One abrupt interface between two stoichiometric slabs in vacuum, at 0 K, with the film strained to the substrate. Indices are on the axes of each space group's standard setting. Each crystal was relaxed beforehand in r²SCAN+rVV10 in VASP. The learned potential PET-MAD ranked its faces and endings, and with D3 chose the arrangement, and but for magnetic metals and some other magnets set the film's thinning and inner displacements and each slab's far face, which DFT holds as they are. r²SCAN+rVV10 in our DFT code (PAW, 480 eV, dipole correction) relaxed up to 6 Å on each side of the interface, and the same atoms of each slab alone, for up to three pairs of endings. The values are those of the pair with the highest work of separation less the cost of its two cuts, which is the potential's less what the bare slabs gain in DFT. Band edges are those of the unstrained bulk crystals in HSE06, plus any spin–orbit shift from r²SCAN in VASP, lined up by the atoms' potentials in each slab's middle, and followed to the interface along any field there.", "check_against_measurements": {"summary": "The valence offsets were compared with published measurements on 103 pairs, whatever face was measured, and the conduction offsets on 40, many of them derived from measured gaps. They were 0.91 and 0.93 eV off (root mean square). Half of the valence offsets were within 0.38 eV, but 19 missed by over 1 eV, and the worst by 3.9 eV. Sorted afterwards, those with a face that is said to be made neutral by a partly filled plane, or with a warning of a field, did no better than predicting no change, and those with a gap of over 6 eV were about 1.2 eV off. The work and the dipole are unchecked. About a fifth of the library was added after this comparison: most of its magnets, ordered alloys and semimetals, every crystal of over 24 atoms, and those with Pr, Nd or a noble gas.", "properties": {"valence offset": {"bar": "missed, with a mean error in a change of 0.92 eV, against a bar of 0.35 and 1.76 for predicting no change", "least_change_taken_as_resolved": "0.95 eV"}, "conduction offset": {"bar": "missed, with a mean error in a change of 0.70 eV, against a bar of 0.35 and 1.42 for predicting no change", "least_change_taken_as_resolved": "0.95 eV"}}}, "known_limit": "Our DFT code often warns that a k-mesh, which is shifted off Γ, lacks the crystal's symmetry. For 107 bulk crystals with that warning, the HSE06 gaps were within 0.1 eV of VASP's. Its effect on the slabs is untested.", "warnings": ["Nothing tests how far the two crystals would react in time, or whether this interface could be grown. Other faces, endings or oxygen contents can give very different values."], "caution": "Some of these results are doubtful; see the notes after them.", "substrate": {"formula": "GaP", "space_group": "F-43m", "lattice_lengths_A": [5.434, 5.434, 5.434], "face": "(100)", "cells_in_the_ending": 2, "outer_planes_before_relaxing": "Ga, P₂ at 1.4 Å, Ga₂ at 2.7 Å", "on_the_relaxed_bare_face": "each element's outermost atom lies at a depth of 0.0 Å for Ga and 0.2 Å for P", "hse06_gap_eV": 2.21, "r2scan_rvv10_gap_without_spin_orbit_coupling_eV": 1.79, "spin_orbit_coupling_included": true, "bare_ionisation_energy_eV": 5.29, "bare_electron_affinity_eV": 3.08}, "film": {"formula": "LiF", "space_group": "Fm-3m", "lattice_lengths_A": [3.966, 3.966, 3.966], "face": "(100)", "cells_in_the_ending": 1, "outer_planes_before_relaxing": "LiF, LiF at 2.0 Å", "on_the_relaxed_bare_face": "each element's outermost atom lies at a depth of 0.0 Å for F and 0.1 Å for Li", "note": "The lattice lengths are the unstrained crystal's, and the bare levels the strained film's.", "hse06_gap_eV": 11.85, "r2scan_rvv10_gap_without_spin_orbit_coupling_eV": 10.43, "spin_orbit_coupling_included": false, "bare_ionisation_energy_eV": 9.3, "bare_electron_affinity_eV": -2.55}, "fit": "4 cells of LiF(100) on 2 of GaP(100), with [01-1] along [001], in 29.5 Å² and 100 atoms; the film is strained by −3.1% and −3.1% in the plane and +2.5% along its normal", "values": {"valence_offset_eV": -5.47, "conduction_offset_eV": 4.17, "work_of_separation_J_per_m2": 0.39, "shortest_distance_across_A": 2.19, "interface_dipole_eV": -1.46, "alignment": "straddling (type I), with the lower conduction edge in GaP and the higher valence edge in GaP"}, "standard_errors": {}, "definitions": {"valence_offset_eV": "The film's valence edge less the substrate's.", "conduction_offset_eV": "The film's conduction edge less the substrate's.", "work_of_separation_J_per_m2": "The energy to part the interface into two relaxed slabs, with the film still strained.", "shortest_distance_across_A": "The shortest distance between an atom of the substrate and one of the film.", "interface_dipole_eV": "How far joining raises the film's levels against the substrate's, from where a common vacuum level puts them."}, "search": ["the learned potential PET-MAD, with D3's dispersion, relaxed 32 placings of 2 pairs of endings, and has a work of separation of 0.63 J/m² for this one", "GaP(100) is made neutral by a partly filled outer plane, and ends, before relaxing and in 2 cells of its face, in Ga, P₂ at 1.4 Å, Ga₂ at 2.7 Å", "LiF ends, before relaxing and in one cell of its face, in LiF, LiF at 2.0 Å"], "other_endings": ["in the same DFT with GaP ending in P, Ga₂ at 1.4 Å, P₂ at 2.7 Å, which ranks 0.61 J/m² behind: valence offset −2.50 eV, conduction offset +7.13 eV, dipole +0.09 eV and work of separation 0.14 J/m², with a bare ionisation energy of 6.70 eV for GaP and Li–P nearest across (its joined cell's furthest atom, of Ga, moved 0.49 Å; less sure, for states deep in a bare slab's gap)"], "bonding": "shortest distance across 2.19 Å (F–Ga, the film's atom first); contacts within 1.17 times their covalent radii and 0.7 Å of both atoms' shortest: none", "structure": {"cell_A": [[3.843, 3.843, 0.0], [-3.843, 3.843, 0.0], [0.0, 0.0, 50.4]], "symbols": "Ga P P Ga Ga P P Ga Ga P P Ga Ga P P Ga Ga P P Ga Ga P P Ga Ga P P Ga Li F Li F Li F Li F Li F Li F Li F Li F Li F Li F Li F Li F Li F Li F Li F Li F Li F Li F Li F Li F Li F Li F Li F Li F Li F Li F Li F Li F Li F Li F Li F Li F Li F Li F Li F Li F", "substrate_atoms": 28, "positions_from_the_learned_potential_A": [[1.92, 1.92, 7.25], [-1.92, 3.59, 7.38], [1.92, 4.1, 7.38], [-3.84, 3.84, 8.83], [0.0, 3.84, 8.83], [-0.0, 5.76, 10.21], [0.01, 1.92, 10.22], [-1.92, 5.76, 11.57], [-1.92, 1.92, 11.56], [-1.92, 3.84, 12.92], [1.92, 3.84, 12.92], [-0.0, 0.0, 14.28], [0.0, 3.84, 14.28], [0.0, 5.76, 15.64], [0.0, 1.92, 15.64], [-1.92, 5.76, 17.0], [-1.92, 1.92, 17.0], [-1.92, 3.84, 18.36], [1.92, 3.84, 18.36], [-3.84, 3.84, 19.73], [0.0, 3.84, 19.72], [-0.0, 5.76, 21.07], [-0.0, 1.93, 21.06], [-1.92, 5.76, 22.45], [1.92, 5.76, 22.45], [-2.17, 3.84, 23.84], [2.16, 3.84, 23.85], [-0.0, 3.83, 24.34], [-0.0, 5.75, 43.06], [1.92, 5.75, 43.15], [1.92, 5.75, 41.08], [-0.0, 5.75, 41.08], [-0.01, 5.75, 39.04], [1.91, 5.75, 39.04], [1.91, 5.75, 37.01], [-0.01, 5.75, 37.01], [-0.01, 5.75, 34.97], [1.91, 5.75, 34.97], [1.91, 5.75, 32.94], [-0.01, 5.75, 32.94], [-0.01, 5.75, 30.95], [1.92, 5.75, 30.89], [1.92, 5.75, 28.86], [-0.0, 5.72, 28.84], [-0.0, 5.81, 26.91], [1.92, 5.75, 26.82], [-1.92, 3.83, 43.06], [-0.0, 3.83, 43.15], [-0.0, 3.83, 41.08], [-1.93, 3.83, 41.08], [-1.93, 3.83, 39.04], [-0.01, 3.83, 39.04], [-0.01, 3.83, 37.01], [-1.93, 3.83, 37.01], [-1.93, 3.83, 34.97], [-0.01, 3.83, 34.97], [-0.01, 3.83, 32.94], [-1.93, 3.83, 32.94], [-1.93, 3.83, 30.94], [-0.01, 3.83, 30.92], [-0.0, 3.83, 29.04], [-1.89, 3.83, 28.82], [-2.0, 3.83, 26.78], [-0.0, 3.83, 26.36], [1.92, 3.83, 43.06], [-0.0, 7.67, 43.15], [-0.0, 7.67, 41.08], [1.92, 3.83, 41.08], [1.91, 3.83, 39.04], [-0.01, 7.67, 39.04], [-0.01, 7.67, 37.01], [1.91, 3.83, 37.01], [1.91, 3.83, 34.97], [-0.01, 7.67, 34.97], [-0.01, 7.67, 32.94], [1.91, 3.83, 32.94], [1.92, 3.83, 30.94], [-0.0, 7.67, 30.88], [-0.0, 7.67, 28.89], [1.89, 3.83, 28.82], [2.0, 3.83, 26.78], [-0.0, 7.67, 26.9], [-0.0, 1.9, 43.06], [-1.92, 5.75, 43.15], [-1.92, 5.75, 41.08], [-0.0, 1.91, 41.08], [-0.01, 1.91, 39.04], [-1.93, 5.75, 39.04], [-1.93, 5.75, 37.01], [-0.01, 1.91, 37.01], [-0.01, 1.91, 34.97], [-1.93, 5.75, 34.97], [-1.93, 5.75, 32.94], [-0.01, 1.91, 32.94], [-0.01, 1.9, 30.95], [-1.93, 5.75, 30.89], [-1.93, 5.75, 28.85], [-0.0, 1.93, 28.84], [-0.0, 1.84, 26.91], [-1.92, 5.75, 26.82]], "relaxed_positions_A": [[1.92, 1.92, 7.25], [-1.92, 3.59, 7.38], [1.92, 4.1, 7.38], [-3.84, 3.84, 8.83], [0.0, 3.84, 8.83], [-0.0, 5.76, 10.21], [0.01, 1.92, 10.22], [-1.92, 5.76, 11.57], [-1.92, 1.92, 11.56], [-1.92, 3.84, 12.92], [1.92, 3.84, 12.92], [0.0, 0.0, 14.28], [0.0, 3.84, 14.28], [0.0, 5.76, 15.64], [0.0, 1.92, 15.64], [-1.92, 5.76, 17.0], [-1.92, 1.92, 17.0], [-1.92, 3.84, 18.36], [1.92, 3.84, 18.36], [-3.84, 3.84, 19.73], [-0.0, 3.84, 19.72], [-0.0, 5.76, 21.09], [-0.0, 1.93, 21.09], [-1.92, 5.76, 22.46], [1.92, 5.76, 22.46], [-2.17, 3.84, 23.89], [2.17, 3.84, 23.89], [-0.0, 3.84, 24.31], [-0.0, 5.75, 43.11], [1.92, 5.75, 43.19], [1.92, 5.75, 41.12], [-0.0, 5.75, 41.12], [-0.0, 5.75, 39.08], [1.92, 5.75, 39.08], [1.92, 5.75, 37.05], [-0.0, 5.75, 37.05], [-0.0, 5.75, 35.01], [1.92, 5.75, 35.01], [1.92, 5.75, 32.98], [-0.0, 5.75, 32.98], [-0.0, 5.76, 30.96], [1.92, 5.75, 30.96], [1.92, 5.75, 28.88], [-0.0, 5.73, 28.92], [-0.0, 5.8, 26.94], [1.92, 5.75, 26.91], [-1.92, 3.83, 43.11], [-0.0, 3.83, 43.19], [-0.0, 3.83, 41.12], [-1.92, 3.83, 41.12], [-1.93, 3.83, 39.08], [-0.0, 3.83, 39.08], [-0.0, 3.83, 37.05], [-1.93, 3.83, 37.05], [-1.93, 3.83, 35.01], [-0.0, 3.83, 35.01], [-0.0, 3.83, 32.98], [-1.93, 3.83, 32.98], [-1.93, 3.83, 30.95], [-0.0, 3.83, 30.96], [-0.0, 3.83, 29.02], [-1.9, 3.83, 28.92], [-1.98, 3.83, 26.77], [-0.0, 3.83, 26.5], [1.92, 3.83, 43.11], [-0.0, 7.67, 43.19], [-0.0, 7.67, 41.12], [1.92, 3.83, 41.12], [1.92, 3.83, 39.08], [-0.0, 7.67, 39.08], [-0.0, 7.67, 37.05], [1.92, 3.83, 37.05], [1.92, 3.83, 35.01], [-0.0, 7.67, 35.01], [-0.0, 7.67, 32.98], [1.92, 3.83, 32.98], [1.92, 3.83, 30.95], [-0.0, 7.67, 30.95], [-0.0, 7.67, 28.91], [1.9, 3.83, 28.92], [1.98, 3.83, 26.77], [-0.0, 7.67, 26.97], [-0.0, 1.91, 43.11], [-1.92, 5.75, 43.19], [-1.92, 5.75, 41.12], [-0.0, 1.91, 41.12], [-0.0, 1.91, 39.08], [-1.93, 5.75, 39.08], [-1.93, 5.75, 37.05], [-0.0, 1.91, 37.05], [-0.0, 1.91, 35.01], [-1.93, 5.75, 35.01], [-1.93, 5.75, 32.98], [-0.0, 1.91, 32.98], [-0.0, 1.91, 30.96], [-1.93, 5.75, 30.96], [-1.93, 5.75, 28.88], [-0.0, 1.93, 28.91], [-0.0, 1.87, 26.94], [-1.92, 5.75, 26.91]], "largest_force_eV_per_A": 0.066}, "notes_on_the_results": {"warnings": ["GaP's bare levels, and so the dipole, are those of its partly filled plane, and may be far from a real surface's. So may the line-up, where the crystals hardly bond."]}, "run_times": ["structure search with the learned potential PET-MAD and D3 (100 atoms): 187 s on 16 vCPUs (AMD EPYC).", "r²SCAN+rVV10 potentials and edges of a bulk crystal in our DFT code, 2 runs (2 atoms): 3 to 4 s each on 16 vCPUs (AMD EPYC).", "HSE06 band edges of a bulk crystal in our DFT code, 2 runs (2 atoms): 4 to 8 s each on 16 vCPUs (AMD EPYC, Intel Xeon).", "r²SCAN+rVV10 relaxation of a slab in our DFT code, 5 runs (28 to 100 atoms): 46 to 459 s each on 16 vCPUs (AMD EPYC).", "r²SCAN+rVV10 single point of a slab in our DFT code, 5 runs (28 to 100 atoms): 17 to 99 s each on 16 vCPUs (AMD EPYC, Intel Xeon)."]}